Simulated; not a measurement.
{"material": "Fm-3m Rh(110) on F-43m SiGe(110)", "family": "metals on semiconductors and insulators", "design": {"substrate": "SiGe", "film": "Rh", "fit": 1}, "method": "One abrupt interface between two stoichiometric slabs in vacuum, at 0 K, with the film strained to the substrate. Indices are on the axes of each space group's standard setting. Each crystal was relaxed beforehand in r²SCAN+rVV10 in VASP. The learned potential PET-MAD ranked its faces and endings, and with D3 chose the arrangement, and but for magnetic metals and some other magnets set the film's thinning and inner displacements and each slab's far face, which DFT holds as they are. r²SCAN+rVV10 in our DFT code (PAW, 480 eV, dipole correction) relaxed up to 6 Å on each side of the interface, and the same atoms of each slab alone, for up to three pairs of endings. The values are those of the pair with the highest work of separation less the cost of its two cuts, which is the potential's less what the bare slabs gain in DFT. Band edges are those of the unstrained bulk crystals in HSE06, plus any spin–orbit shift from r²SCAN in VASP, lined up by the atoms' potentials in each slab's middle, and followed to the interface along any field there.", "check_against_measurements": {"summary": "The barriers were compared with published measurements on 249 pairs, whatever face was measured and with a pair's two barriers related by its measured gap, and were 0.45 eV off for electrons and 0.53 for holes (root mean square), with the largest misses on wide gaps. Their differences between two substrates under one metal beat predicting none, though for electrons only narrowly without the gaps of over 5 eV, but those between two metals on one substrate didn't: they were 0.44 eV off against 0.38, though 70% of those measured at 0.2 eV or more had the right sign. The works were compared with those of 62 pairs, mostly from liquid drops on ceramics or glass and then raised by 28% (the median by which the solid metals' calculated surface energies exceed their liquids' measured surface tensions), and were 0.76 J/m² too high on average, most of all on nitrides, SiC and diamond, and their differences were worse than predicting none (1.04 against 0.54 J/m²). The dipole is unchecked. Where two metals' barriers were calculated to differ by 0.65 eV or more, the measured difference was typically a third of that, so a ranking of metals is the calculation's, and may not hold in real contacts. The 25 electron barriers that were calculated at 0.6 eV or less, with 1.5 eV or more for holes, were 0.5 eV too low on average. About a fifth of the library was added after this comparison: most of its magnets, ordered alloys and semimetals, every crystal of over 24 atoms, and those with Pr, Nd or a noble gas. Eleven electron barriers with those metals, seven of them Cr's, were then 0.77 eV off, or 0.43 without Cr on BN, which was 2.2 eV too low. Three more were stopped unfinished.", "properties": {"electron barrier": {"bar": "missed, with an error in a change of substrate of 0.63 eV, against a bar of 0.40 and 1.31 for predicting no change", "least_change_taken_as_resolved": "0.65 eV"}, "hole barrier": {"bar": "missed, with an error in a change of substrate of 0.80 eV, against a bar of 0.40 and 1.71 for predicting no change", "least_change_taken_as_resolved": "0.8 eV"}}, "failed": {"a barrier's change between two metals on one substrate": "an error of 0.44 eV, against a bar of 0.40 and 0.38 for predicting no change", "work of separation": "an error in a change of 1.04 J/m², against a bar of 0.45 and 0.54 for predicting no change"}}, "known_limit": "Against measurements of liquid metals on crystals with a gap, this method's works of separation did worse than predicting no change. They are those of ideal, clean faces, and can be many times the measured ones, above all on diamond, SiC and nitrides. Our DFT code often warns that a k-mesh, which is shifted off Γ, lacks the crystal's symmetry. For 107 bulk crystals with that warning, the HSE06 gaps were within 0.1 eV of VASP's. Its effect on the slabs is untested.", "warnings": ["Nothing tests how far the two crystals would react in time, or whether this interface could be grown. Other faces, endings or oxygen contents can give very different values."], "caution": "Some of these results are doubtful; see the notes after them.", "substrate": {"formula": "SiGe", "space_group": "F-43m", "lattice_lengths_A": [5.53, 5.53, 5.53], "face": "(110)", "cells_in_the_ending": 1, "outer_planes_before_relaxing": "SiGe, SiGe at 2.0 Å", "on_the_relaxed_bare_face": "each element's outermost atom lies at a depth of 0.0 Å for Ge and 0.8 Å for Si", "hse06_gap_eV": 1.01, "r2scan_rvv10_gap_without_spin_orbit_coupling_eV": 0.72, "spin_orbit_coupling_included": true, "bare_ionisation_energy_eV": 5.18, "bare_electron_affinity_eV": 4.17}, "film": {"formula": "Rh", "space_group": "Fm-3m", "lattice_lengths_A": [3.795, 3.795, 3.795], "face": "(110)", "cells_in_the_ending": 1, "outer_planes_before_relaxing": "Rh, Rh at 1.3 Å, Rh at 2.7 Å", "note": "The lattice lengths are the unstrained crystal's, and the bare levels the strained film's.", "bare_work_function_eV": 4.53}, "fit": "2 cells of Rh(110) on 1 of SiGe(110), with [001] along [1-10], in 21.6 Å² and 44 atoms; the film is strained by +3.1% and +3.1% in the plane and −1.4% along its normal", "values": {"electron_barrier_eV": 0.74, "hole_barrier_eV": 0.27, "work_of_separation_J_per_m2": 4.37, "shortest_distance_across_A": 2.28, "interface_dipole_eV": -0.37}, "standard_errors": {}, "definitions": {"electron_barrier_eV": "The substrate's conduction edge less the Fermi level.", "hole_barrier_eV": "The Fermi level less the substrate's valence edge.", "work_of_separation_J_per_m2": "The energy to part the interface into two relaxed slabs, with the film still strained.", "shortest_distance_across_A": "The shortest distance between an atom of the substrate and one of the film.", "interface_dipole_eV": "How far joining raises the film's levels against the substrate's, from where a common vacuum level puts them."}, "search": ["the learned potential PET-MAD, with D3's dispersion, relaxed 32 placings, and has a work of separation of 4.31 J/m² for this one", "SiGe ends, before relaxing and in one cell of its face, in SiGe, SiGe at 2.0 Å", "the far face of SiGe, away from the interface, is capped with hydrogen, which the count of atoms includes"], "other_endings": [], "bonding": "shortest distance across 2.28 Å (Rh–Ge, the film's atom first); contacts within 1.17 times their covalent radii and 0.7 Å of both atoms' shortest: Rh–Ge 9.2 per nm² at 2.28–2.31 Å, Rh–Si 23.1 per nm² at 2.38–2.61 Å", "structure": {"cell_A": [[3.911, 0.0, 0.0], [0.0, 5.53, 0.0], [0.0, 0.0, 48.0]], "symbols": "Ge Si Ge Si Ge Si Ge Si Ge Si Ge Si Ge Si Ge Si Ge Si Ge Si Ge Si Ge Si H H Rh Rh Rh Rh Rh Rh Rh Rh Rh Rh Rh Rh Rh Rh Rh Rh Rh Rh", "substrate_atoms": 26, "positions_from_the_learned_potential_A": [[1.96, 2.75, 7.83], [0.01, 1.4, 7.81], [0.01, 0.0, 9.75], [1.96, 4.15, 9.75], [1.96, 2.77, 11.7], [0.0, 1.38, 11.7], [0.0, 0.0, 13.65], [1.96, 4.15, 13.65], [1.96, 2.77, 15.61], [0.0, 1.38, 15.61], [0.0, 5.53, 17.57], [1.96, 4.15, 17.57], [1.96, 2.77, 19.52], [0.0, 1.38, 19.52], [0.0, 0.0, 21.48], [1.96, 4.15, 21.48], [1.96, 2.77, 23.43], [0.0, 1.38, 23.43], [3.91, 5.49, 25.32], [1.95, 4.12, 25.45], [1.96, 2.8, 27.5], [0.0, 1.44, 27.15], [3.9, 0.29, 29.18], [1.95, 3.18, 30.01], [1.96, 3.64, 6.57], [0.01, 0.52, 6.6], [3.9, 1.64, 41.43], [1.95, 3.03, 40.27], [3.91, 4.41, 38.92], [1.94, 3.03, 37.57], [3.9, 1.65, 36.29], [1.95, 3.03, 35.0], [3.9, 1.62, 33.63], [1.95, 3.02, 32.38], [3.91, 1.74, 30.98], [3.9, 4.41, 41.43], [1.95, 0.26, 40.27], [3.91, 1.65, 38.92], [1.94, 0.26, 37.57], [3.9, 4.41, 36.29], [1.95, 0.26, 34.96], [3.9, 4.43, 33.6], [1.95, 0.28, 32.35], [3.9, 4.35, 30.9]], "relaxed_positions_A": [[1.96, 2.75, 7.83], [0.01, 1.4, 7.81], [0.01, 0.0, 9.75], [1.96, 4.15, 9.75], [1.96, 2.77, 11.7], [0.0, 1.38, 11.7], [0.0, 0.0, 13.65], [1.96, 4.15, 13.65], [1.96, 2.77, 15.61], [0.0, 1.38, 15.61], [0.0, 5.53, 17.57], [1.96, 4.15, 17.57], [1.96, 2.77, 19.52], [0.0, 1.38, 19.52], [0.0, 0.0, 21.48], [1.96, 4.15, 21.48], [1.96, 2.77, 23.43], [0.0, 1.38, 23.43], [3.91, 5.49, 25.33], [1.95, 4.12, 25.45], [1.95, 2.81, 27.52], [-0.0, 1.44, 27.16], [3.91, 0.32, 29.21], [1.95, 3.17, 30.02], [1.96, 3.64, 6.57], [0.01, 0.52, 6.6], [3.91, 1.66, 41.45], [1.95, 3.05, 40.3], [3.91, 4.44, 38.95], [1.95, 3.05, 37.59], [3.9, 1.67, 36.31], [1.95, 3.06, 35.01], [3.9, 1.66, 33.66], [1.95, 3.04, 32.39], [3.9, 1.76, 31.02], [3.91, 4.43, 41.45], [1.95, 0.28, 40.3], [3.91, 1.67, 38.95], [1.95, 0.29, 37.59], [3.9, 4.43, 36.31], [1.95, 0.29, 34.98], [3.9, 4.45, 33.65], [1.95, 0.3, 32.35], [3.91, 4.39, 30.96]], "largest_force_eV_per_A": 0.014}, "notes_on_the_results": {"warnings": ["Alone, the slab of SiGe has states deep in its gap, as a face that isn't fully reconstructed does. Its bare levels, the dipole and the work may therefore be far from a real surface's, and so may the line-up where the crystals hardly bond.", "The joined cell has rearranged, moving an atom of Si in SiGe by 1.2 Å, and another search could end elsewhere.", "The crystals have begun to react or mix, and the values include that. These atoms have lost at least half of their shortest bonds to their own crystal, and are bonded to the other: 1 Ge of SiGe (from Si to Rh) and 1 Si of SiGe (from Ge to Rh)."]}, "run_times": ["structure search with the learned potential PET-MAD and D3 (44 atoms): 111 s on 16 vCPUs (AMD EPYC).", "r²SCAN+rVV10 potentials and edges of a bulk crystal in our DFT code (2 atoms): 3 s on 16 vCPUs (AMD EPYC).", "HSE06 band edges of a bulk crystal in our DFT code (2 atoms): 4 s on 16 vCPUs (AMD EPYC).", "r²SCAN+rVV10 relaxation of a slab in our DFT code, 3 runs (18 to 44 atoms): 19 to 73 s each on 16 vCPUs (AMD EPYC).", "r²SCAN+rVV10 single point of a slab in our DFT code, 3 runs (18 to 44 atoms): 17 to 58 s each on 16 vCPUs (AMD EPYC)."]}